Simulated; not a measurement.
{"film": "amorphous In–Ga–Zn oxide (In:Ga:Zn = 3:2:1)", "defect": "one F in place of an O", "series": "F atoms in place of O in amorphous In–Ga–Zn oxide (In:Ga:Zn = 3:2:1), from site to site", "method": "Plane-wave PAW DFT in our DFT code, at the one k-point (¼, ¼, ¼) and at the film's own fixed lattice. r²SCAN found the structures, with the middle of a smooth cutoff at 330 eV in the searches and then at 540 eV. HSE06, DD-PBE0 and HISS are single points at those structures, at 510 eV. DD-PBE0 has 1/ε∞ = 0.267 of exact exchange, by the film's calculated ε∞, and HISS is a double range-separated hybrid. An even number of electrons was relaxed without spin, and then tested for a lower magnetic state in r²SCAN, but not in the hybrids. \"HSE06, relaxed\" is no single point, but has each structure converged again in HSE06. At each charge DFT relaxed starting structures about the site. Where a first round of those gave a form of the wanted sort, with an even number of electrons, a learned potential proposed more. The lowest form of that sort was taken, which needn't be the lowest in the cell. Where hops were searched, it then settled, step by step, into any lower minimum that it reaches with its charge kept, either over less than 0.2 eV or, if that minimum is no hop away, by a way no higher than its lowest hop. The film wasn't annealed about it. At +1 it's the ion F⁻ at the chosen O's site, or within 2.5 Å of it. At −1, r²SCAN searched for a form that traps two further electrons on metals, of which one lies within 4.2 Å of that site or of the ion. Where there is none, or the level (+1/−1) lies over the conduction edge, it's a shallow donor as far as this search shows, and any such trap is at most metastable. Its starts had the ion at or beside its site, so that form and level are for an ion that has had no time to diffuse away. Parting into a neutral vacancy and a distant ion is often lower, and is estimated apart, where both were calculated. That adds the vacancy's formation energy to that of the added ion that is its cell's lowest in r²SCAN, with no interaction or barrier. Charge 0 wasn't searched, since all three traps of one electron that we tested gave it to the band in a larger cell. A hop moves the defect by over 1.5 Å, or changes which anions are bonded to each other. It keeps its charge all the way, and in r²SCAN has a barrier back of at least 0.15 eV. Ways on which the charge leaves for a band weren't aimed at, and don't count. A move of under 2.5 Å counts only if the ion both loses a metal and gains one. Changing places with an O was hardly searched. A hop may only cross the void that it's in, and leaving that can take several times as much, so the lowest doesn't show how mobile it is. Its hops were aimed at places between the film's atoms. Most leave its own site vacant, though an O may move in. Those by way of a second vacancy, which may be far lower, weren't searched. A hop's barrier is r²SCAN's highest saddle over the start, with no zero-point energy or correction for images. Where it has several, those within 0.1 eV of that one were tested too, and some lower ones, as where its prefactor is large. Its rate adds the waiting time over any of them that lengthens the wait by a quarter or more in some method. An untested one may still be the slowest. A rate is along that one way, and counts no time in any minimum but the start. A hop's end may fall further. A single hop may be undone, so these aren't the activation energies of diffusion. Climbing-image nudged elastic bands (NEBs) ran towards the likeliest neighbouring minima. A saddle was sought at each hump, and any that converged was relaxed down both sides, until saddles, or NEBs with no hump, joined the two ends, or a few rounds had run. The lowest hops found are given, with each sort of end in turn. Rates are from harmonic transition-state theory with quantum modes and no thermal expansion, times Skodje and Truhlar's tunnelling factor for a parabolic barrier. A prefactor is one saddle's rate divided by exp(−barrier/kT), so it includes the zero-point energy, which the barrier leaves out. Every method's rate has r²SCAN's prefactor, in which any other mode within 15 cm⁻¹ of zero counts as 15. The modes are the whole cell's, at the lower cutoff. Structures and charges are r²SCAN's. A way that was still unjoined after a few rounds of NEBs was dropped, unless those put it under every joined hop, in which case more were run. In, Ga and Zn count as bonded to O, F or N within 2.65, 2.35 and 2.5 Å, and to Cl within 0.35 more. Two anions are bonded within 2.1 Å, or 2.3 with Cl. A metal's count of O leaves out an added O₂. Its bond to O is broken or made if it passes that length by 0.15 Å on both sides.", "film's_making": "The film is modelled by 8 cubic, periodic and stoichiometric cells of 174 atoms, with no surface and no hydrogen of their own. A learned potential cooled each from a melt, at 10 K/ps from 1,900 to 700 K, at no pressure. r²SCAN relaxed the cells to zero pressure, though a cube keeps a shear stress of about 1 GPa, and aged them: it put a vacancy (neutral, and +2) or a proton at each O, or a hydride beside each metal atom, relaxed, undid that and relaxed again, and kept any form that was over 0.04 eV lower with no O–O or metal–metal bond. A wider search can still find lower ones. A sputtered or ALD film isn't made so, and its structure may differ.", "known_errors": "At 14 sites of seven such defects in two compositions, r²SCAN's search was repeated with about twice the starts and paths. Two, of F and Cl in an O's place, found lower starts and hadn't ended. Of the others' 14 lowest barriers, eight stayed within 0.05 eV, and six fell, by 3 to 23%, so a lower hop is often missed. Converged again in cells four times as large, in r²SCAN at the lower cutoff, 13 barriers moved by 0.06 eV (root mean square; 4% of their mean), and one of them by about 20%. Another, which moves 26 atoms, didn't converge there. At the same structures, 94 r²SCAN barriers, none of them O₂'s, differed in VASP by 0.05 eV (root mean square; 4% of their mean), and the oxide ion's by 9%. Against the RPA at the same structures, 131 barriers of F, Cl, N₂ and the oxide ion differed by 8% in r²SCAN, 4% in HSE06, 5% in DD-PBE0 and 14% in HISS (root mean squares, over their mean of 1.3 eV). These defects' prefactors weren't tested, and nor was the harmonic approximation.", "lab_check": "We know of no measured barrier or rate that is surely this defect's, so these values are unchecked.", "cell": {"atoms": "In36 Ga24 Zn12 O102", "side_Å": 13.07, "film's_density_g/cm³": 6.15}, "site": "cell 7, site 80 (In2Ga2), an O that was chosen at random, apart from its cell's others", "charges": [{"charge": "+1", "start": {"it_is": "a fluoride ion", "its_anions": [{"atom": "F", "its_metals_(and_how_many_O_each_has)": "Ga at 1.92 Å (3 O), In at 2.39 Å (5 O), In at 2.42 Å (5 O)", "Bader_charge_e": -0.81}]}, "search": "18 relaxations at neighbouring places, 20 NEBs and 16 saddles, some of which may be the same", "hops": [{"hop": "F moves to another place", "its_move_Å": 2.66, "its_metals": {"kept": "none", "lost": "In2Ga", "gained": "InGa2"}, "from_its_site_at_the_start_and_the_end_Å": [0.1, 2.7], "an_O_ends_within_1_Å_of_where_it_was": false, "saddles_on_the_way": 1, "film's_change": {"furthest_move": "F by 2.66 Å", "move_over_0.5_Å": "1 F, 3 O and 2 Ga", "bonds_broken": "2 In–O and 2 Ga–O", "bonds_made": "1 In–O and 1 Ga–O"}, "saddle": {"its_unstable_mode_moves_most": "F", "its_anions": [{"atom": "F", "its_metals_(and_how_many_O_each_has)": "Ga at 1.86 Å (4 O), In at 2.33 Å (5 O)", "Bader_charge_e": -0.79}], "atoms_within_3.5_Å_of_the_moving_F_xyz": "F 0.00 0.00 0.00; Ga 1.84 -0.02 0.22; In -1.87 0.81 -1.13; O 1.41 1.56 1.28; O -1.79 -1.30 -1.14; O 1.87 -0.87 -1.60; O -2.06 1.50 0.83; O 1.54 -2.12 0.77; In 0.35 0.69 2.88; Ga -0.09 -2.45 1.72; O -1.91 -1.92 1.55; O -1.03 0.33 -3.10; Ga 1.92 -2.65 -1.02; In -2.83 -0.07 1.94; In 1.27 0.32 -3.20; Ga 1.29 3.23 0.21", "imaginary_wavenumber_cm⁻¹": 126}, "end": {"it_is": "a fluoride ion", "its_anions": [{"atom": "F", "its_metals_(and_how_many_O_each_has)": "Ga at 1.93 Å (3 O), In at 2.18 Å (5 O), Ga at 2.21 Å (4 O)", "Bader_charge_e": -0.78}]}, "end_over_the_start_eV": {"r²SCAN": 1.14, "HSE06": 1.17, "DD-PBE0": 1.18, "HISS": 1.23, "HSE06, relaxed": 1.16}, "barrier_eV": {"r²SCAN": 2.04, "HSE06": 2.12, "DD-PBE0": 2.15, "HISS": 2.31, "HSE06, relaxed": 2.12}, "barrier's_range_across_methods": {"eV": 0.28, "percent_of_their_mean": 13}, "zero-point_change_eV": -0.05, "rates": {"100 °C": {"prefactor_THz": 420.0, "log10_of_the_rate_per_second": {"r²SCAN": -12.9, "HSE06": -14.0, "DD-PBE0": -14.4, "HISS": -16.6, "HSE06, relaxed": -14.1}, "range_in_decades": 3.7}, "250 °C": {"prefactor_THz": 390.0, "log10_of_the_rate_per_second": {"r²SCAN": -5.0, "HSE06": -5.9, "DD-PBE0": -6.1, "HISS": -7.7, "HSE06, relaxed": -5.9}, "range_in_decades": 2.7}, "400 °C": {"prefactor_THz": 370.0, "log10_of_the_rate_per_second": {"r²SCAN": -0.7, "HSE06": -1.3, "DD-PBE0": -1.5, "HISS": -2.7, "HSE06, relaxed": -1.3}, "range_in_decades": 2.1}}}], "barriers_of_the_other_hops_that_were_found,_in_r²SCAN_at_the_lower_cutoff_eV": [2.09, 2.67, 3.04], "notes": ["r²SCAN's search also met a minimum 0.76 eV under the start, with the defect 3.0 Å away and 3 of the atoms moved by over 0.5 Å."]}], "note_on_the_runs": "A run of rough relaxations has up to four, with the time of all and the steps of the longest.", "run_times": ["rough r²SCAN relaxations of a search, in our DFT code, 5 runs (174 atoms): 481 to 947 s each on 4 vCPUs (AMD EPYC, AMD EPYC 9755).", "rough r²SCAN bands, with their saddles and descents, in our DFT code, 20 runs (174 atoms): 225 to 5,019 s each on 4 vCPUs (AMD EPYC, AMD EPYC 9755, Intel Xeon).", "r²SCAN saddle search and single point, in our DFT code (174 atoms): 417 s on 8 vCPUs (AMD EPYC 9755).", "single points in HSE06, DD-PBE0, HISS, with the search for lower states, in our DFT code, 2 runs (174 atoms): 40 to 41 s each on one H100.", "HSE06 saddle search and single point, in our DFT code (174 atoms): 31 s on one H100.", "r²SCAN relaxation and single point, in our DFT code (174 atoms): 213 s on 8 vCPUs (AMD EPYC).", "HSE06 relaxation and single point, in our DFT code (174 atoms): 23 s on one H100.", "the whole cell's rough r²SCAN force constants, by finite differences, in our DFT code, 2 runs (174 atoms): 215 to 233 s each on one H100."]}